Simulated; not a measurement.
{"series": "Al3Hf (D022) with any excess held in solution", "what_changes": "the composition", "about": "These values are gathered from the members' own records, and the series may have further members that aren't given here. A pair of members is compared in the methods that have both. The methods disagree on it if two put it in opposite orders, each by more than any stated margin, and it's otherwise too close to tell if one is within that margin. Signs are counted likewise. A percentage is null where the mean size is within the margin. Agreement between methods doesn't show that they're right.", "quantities": [{"quantity": "the activation energy for carrying Al through the bulk, in the direction where it's least, in eV", "methods_and_checks": ["Plane-wave DFT, on the structures of each member's meta-GGA, which began from a learned potential's search. PBEsol and RPBE are single points. An activation energy is the slope of the net transport's Arrhenius plot at 300 °C, with dilute defects in equilibrium, and includes their formation. In a compound a tracer's can be lower. This method missed its lab check. The main method differed from the measured values of 12 energies of vacancies' formation and migration by 12% on average; 5 elements' activation energies of self-diffusion by 3% on average; 5 elements' diffusion coefficients at high temperatures by a factor of 6.9 on average (all too low); 7 tracers' activation energies in compounds by 27% on average (5 too high); and 4 tracers' diffusion coefficients in compounds by a factor of 110 on average (all too low). Those are in Al, Co, Cu, Mo, MoSi2, Ni2Si, Ni3Al, NiAl, TiAl and W, and we found no firm value for Ru, Rh or Ir. Only the compounds' tracers were outside our limits. Compounds were taken as exactly stoichiometric, though a slight excess of one element can move their energies by more than these misses."], "members": [{"member": "0.2 at.% more Hf", "r²SCAN": 2.39, "PBEsol": 2.46, "RPBE": 2.27}, {"member": "stoichiometric", "r²SCAN": 2.15, "PBEsol": 2.19, "RPBE": 2.02}, {"member": "0.2 at.% more Al", "note": "For the Al antisite with a vacancy: One of its main hops, in some method, has a prefactor that is about a hundredfold or more from our hops' median. We haven't tested whether the harmonic approximation holds there, so what it carries may be far off.", "r²SCAN": 1.57, "PBEsol": 1.71, "RPBE": 1.53}], "agreement": {"margin": 0.05, "all methods": {"on_each_member's_sign": {"agree": 3, "disagree": 0}, "on_each_pair's_order": {"agree": 3, "disagree": 0}}, "PBEsol against r²SCAN": {"on_each_member's_sign": {"agree": 3, "disagree": 0}, "on_each_pair's_order": {"agree": 3, "disagree": 0}, "mean_difference": 0.0833, "mean_absolute_difference_as_percent_of_the_mean_size": 4.1, "mean_absolute_difference_in_changes_between_members_as_percent_of_their_mean_size": 12.2}, "RPBE against r²SCAN": {"on_each_member's_sign": {"agree": 3, "disagree": 0}, "on_each_pair's_order": {"agree": 3, "disagree": 0}, "mean_difference": -0.0967, "mean_absolute_difference_as_percent_of_the_mean_size": 4.7, "mean_absolute_difference_in_changes_between_members_as_percent_of_their_mean_size": 11.0}}}, {"quantity": "the activation energy for carrying Hf through the bulk, in the direction where it's least, in eV", "methods_and_checks": ["Plane-wave DFT, on the structures of each member's meta-GGA, which began from a learned potential's search. PBEsol and RPBE are single points. An activation energy is the slope of the net transport's Arrhenius plot at 300 °C, with dilute defects in equilibrium, and includes their formation. In a compound a tracer's can be lower. This method missed its lab check. The main method differed from the measured values of 12 energies of vacancies' formation and migration by 12% on average; 5 elements' activation energies of self-diffusion by 3% on average; 5 elements' diffusion coefficients at high temperatures by a factor of 6.9 on average (all too low); 7 tracers' activation energies in compounds by 27% on average (5 too high); and 4 tracers' diffusion coefficients in compounds by a factor of 110 on average (all too low). Those are in Al, Co, Cu, Mo, MoSi2, Ni2Si, Ni3Al, NiAl, TiAl and W, and we found no firm value for Ru, Rh or Ir. Only the compounds' tracers were outside our limits. Compounds were taken as exactly stoichiometric, though a slight excess of one element can move their energies by more than these misses."], "members": [{"member": "0.2 at.% more Hf", "r²SCAN": 2.61, "PBEsol": 2.84, "RPBE": 2.6}, {"member": "stoichiometric", "r²SCAN": 3.33, "PBEsol": 3.62, "RPBE": 3.28}, {"member": "0.2 at.% more Al", "note": "For the Al antisite with a vacancy: One of its main hops, in some method, has a prefactor that is about a hundredfold or more from our hops' median. We haven't tested whether the harmonic approximation holds there, so what it carries may be far off.", "r²SCAN": 3.36, "PBEsol": 3.23, "RPBE": 2.95}], "agreement": {"margin": 0.05, "all methods": {"on_each_member's_sign": {"agree": 3, "disagree": 0}, "on_each_pair's_order": {"agree": 2, "disagree": 0, "too_close_to_tell": 1}}, "PBEsol against r²SCAN": {"on_each_member's_sign": {"agree": 3, "disagree": 0}, "on_each_pair's_order": {"agree": 2, "disagree": 0, "too_close_to_tell": 1}, "mean_difference": 0.13, "mean_absolute_difference_as_percent_of_the_mean_size": 7.0, "mean_absolute_difference_in_changes_between_members_as_percent_of_their_mean_size": 56.0}, "RPBE against r²SCAN": {"on_each_member's_sign": {"agree": 3, "disagree": 0}, "on_each_pair's_order": {"agree": 2, "disagree": 0, "too_close_to_tell": 1}, "mean_difference": -0.157, "mean_absolute_difference_as_percent_of_the_mean_size": 5.1, "mean_absolute_difference_in_changes_between_members_as_percent_of_their_mean_size": 53.3}}}, {"quantity": "the activation energy for carrying whole formula units through the bulk, in the direction where it's least, in eV", "methods_and_checks": ["Plane-wave DFT, on the structures of each member's meta-GGA, which began from a learned potential's search. PBEsol and RPBE are single points. An activation energy is the slope of the net transport's Arrhenius plot at 300 °C, with dilute defects in equilibrium, and includes their formation. In a compound a tracer's can be lower. This method missed its lab check. The main method differed from the measured values of 12 energies of vacancies' formation and migration by 12% on average; 5 elements' activation energies of self-diffusion by 3% on average; 5 elements' diffusion coefficients at high temperatures by a factor of 6.9 on average (all too low); 7 tracers' activation energies in compounds by 27% on average (5 too high); and 4 tracers' diffusion coefficients in compounds by a factor of 110 on average (all too low). Those are in Al, Co, Cu, Mo, MoSi2, Ni2Si, Ni3Al, NiAl, TiAl and W, and we found no firm value for Ru, Rh or Ir. Only the compounds' tracers were outside our limits. Compounds were taken as exactly stoichiometric, though a slight excess of one element can move their energies by more than these misses."], "members": [{"member": "0.2 at.% more Hf", "r²SCAN": 2.61, "PBEsol": 2.84, "RPBE": 2.6}, {"member": "stoichiometric", "r²SCAN": 3.33, "PBEsol": 3.62, "RPBE": 3.28}, {"member": "0.2 at.% more Al", "note": "For the Al antisite with a vacancy: One of its main hops, in some method, has a prefactor that is about a hundredfold or more from our hops' median. We haven't tested whether the harmonic approximation holds there, so what it carries may be far off.", "r²SCAN": 3.36, "PBEsol": 3.23, "RPBE": 2.95}], "agreement": {"margin": 0.05, "all methods": {"on_each_member's_sign": {"agree": 3, "disagree": 0}, "on_each_pair's_order": {"agree": 2, "disagree": 0, "too_close_to_tell": 1}}, "PBEsol against r²SCAN": {"on_each_member's_sign": {"agree": 3, "disagree": 0}, "on_each_pair's_order": {"agree": 2, "disagree": 0, "too_close_to_tell": 1}, "mean_difference": 0.13, "mean_absolute_difference_as_percent_of_the_mean_size": 7.0, "mean_absolute_difference_in_changes_between_members_as_percent_of_their_mean_size": 56.0}, "RPBE against r²SCAN": {"on_each_member's_sign": {"agree": 3, "disagree": 0}, "on_each_pair's_order": {"agree": 2, "disagree": 0, "too_close_to_tell": 1}, "mean_difference": -0.157, "mean_absolute_difference_as_percent_of_the_mean_size": 5.1, "mean_absolute_difference_in_changes_between_members_as_percent_of_their_mean_size": 53.3}}}]}